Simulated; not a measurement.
{"film": "amorphous In–Ga–Zn oxide (In:Ga:Zn = 2:1:2)", "defect": "one added Cl", "series": "Added Cl atoms in amorphous In–Ga–Zn oxide (In:Ga:Zn = 2:1:2), from site to site", "method": "Plane-wave PAW DFT in our DFT code, at the one k-point (¼, ¼, ¼) and at the film's own fixed lattice. r²SCAN found the structures, with the middle of a smooth cutoff at 330 eV in the searches and then at 540 eV. HSE06, DD-PBE0 and HISS are single points at those structures, at 510 eV. DD-PBE0 has 1/ε∞ = 0.265 of exact exchange, by the film's calculated ε∞, and HISS is a double range-separated hybrid. An even number of electrons was relaxed without spin, and then tested for a lower magnetic state in r²SCAN, but not in the hybrids. \"HSE06, relaxed\" is no single point, but has each structure converged again in HSE06. At each charge DFT relaxed starting structures about the site. Where a first round of those gave a form of the wanted sort, with an even number of electrons, a learned potential proposed more. The lowest form of that sort was taken, which needn't be the lowest in the cell. Where hops were searched, it then settled, step by step, into any lower minimum that it reaches with its charge kept, either over less than 0.2 eV or, if that minimum is no hop away, by a way no higher than its lowest hop. The film wasn't annealed about it. Only the ion Cl⁻ was searched, between the film's atoms or in the place of an O that it pushes out. The first starts lay within about 3.5 Å of the chosen O, and were followed wherever they relaxed to. A hop moves the defect by over 1.5 Å, or changes which anions are bonded to each other. It keeps its charge all the way, and in r²SCAN has a barrier back of at least 0.15 eV. Ways on which the charge leaves for a band weren't aimed at, and don't count. A move of under 2.5 Å counts only if the ion both loses a metal and gains one. Changing places with an O was hardly searched. A hop may only cross the void that it's in, and leaving that can take several times as much, so the lowest doesn't show how mobile it is. A hop's barrier is r²SCAN's highest saddle over the start, with no zero-point energy or correction for images. Where it has several, those within 0.1 eV of that one were tested too, and some lower ones, as where its prefactor is large. Its rate adds the waiting time over any of them that lengthens the wait by a quarter or more in some method. An untested one may still be the slowest. A rate is along that one way, and counts no time in any minimum but the start. A hop's end may fall further. A single hop may be undone, so these aren't the activation energies of diffusion. Climbing-image nudged elastic bands (NEBs) ran towards the likeliest neighbouring minima. A saddle was sought at each hump, and any that converged was relaxed down both sides, until saddles, or NEBs with no hump, joined the two ends, or a few rounds had run. The lowest hops found are given, with each sort of end in turn. Rates are from harmonic transition-state theory with quantum modes and no thermal expansion, times Skodje and Truhlar's tunnelling factor for a parabolic barrier. A prefactor is one saddle's rate divided by exp(−barrier/kT), so it includes the zero-point energy, which the barrier leaves out. Every method's rate has r²SCAN's prefactor, in which any other mode within 15 cm⁻¹ of zero counts as 15. The modes are the whole cell's, at the lower cutoff. Structures and charges are r²SCAN's. A way that was still unjoined after a few rounds of NEBs was dropped, unless those put it under every joined hop, in which case more were run. In, Ga and Zn count as bonded to O, F or N within 2.65, 2.35 and 2.5 Å, and to Cl within 0.35 more. Two anions are bonded within 2.1 Å, or 2.3 with Cl. A metal's count of O leaves out an added O₂. Its bond to O is broken or made if it passes that length by 0.15 Å on both sides.", "film's_making": "The film is modelled by 7 cubic, periodic and stoichiometric cells of 161 atoms, with no surface and no hydrogen of their own. A learned potential cooled each from a melt, at 10 K/ps from 1,900 to 700 K, at no pressure. 1 more of this film's cells was dropped for beginning to crystallise. r²SCAN relaxed the cells to zero pressure, though a cube keeps a shear stress of about 1 GPa, and aged them: it put a vacancy (neutral, and +2) or a proton at each O, or a hydride beside each metal atom, relaxed, undid that and relaxed again, and kept any form that was over 0.04 eV lower with no O–O or metal–metal bond. A wider search can still find lower ones. A sputtered or ALD film isn't made so, and its structure may differ.", "known_errors": "At 14 sites of seven such defects in two compositions, r²SCAN's search was repeated with about twice the starts and paths. Two, of F and Cl in an O's place, found lower starts and hadn't ended. Of the others' 14 lowest barriers, eight stayed within 0.05 eV, and six fell, by 3 to 23%, so a lower hop is often missed. Converged again in cells four times as large, in r²SCAN at the lower cutoff, 13 barriers moved by 0.06 eV (root mean square; 4% of their mean), and one of them by about 20%. Another, which moves 26 atoms, didn't converge there. At the same structures, 94 r²SCAN barriers, none of them O₂'s, differed in VASP by 0.05 eV (root mean square; 4% of their mean), and the oxide ion's by 9%. Against the RPA at the same structures, 131 barriers of F, Cl, N₂ and the oxide ion differed by 8% in r²SCAN, 4% in HSE06, 5% in DD-PBE0 and 14% in HISS (root mean squares, over their mean of 1.3 eV). These defects' prefactors weren't tested, and nor was the harmonic approximation.", "lab_check": "We know of no measured barrier or rate that is surely this defect's, so these values are unchecked.", "cell": {"atoms": "In28 Ga14 Zn28 O91", "side_Å": 12.76, "film's_density_g/cm³": 6.03}, "site": "cell 5, site 157, an O that was chosen at random, apart from its cell's others", "charges": [{"charge": "−1", "start": {"it_is": "a chloride ion", "its_anions": [{"atom": "Cl", "its_metals_(and_how_many_O_each_has)": "Zn at 2.57 Å (5 O), Ga at 2.60 Å (5 O), Zn at 2.63 Å (4 O), In at 2.66 Å (5 O), In at 2.98 Å (4 O)", "Bader_charge_e": -0.7}]}, "search": "42 relaxations at neighbouring places, 47 NEBs and 43 saddles, some of which may be the same", "hops": [{"hop": "Cl moves to another place", "its_move_Å": 2.93, "its_metals": {"kept": "InGa", "lost": "InZn2", "gained": "InZn"}, "saddles_on_the_way": 2, "film's_change": {"furthest_move": "Cl by 2.93 Å", "move_over_0.5_Å": "1 Cl, 3 O and 1 In", "bonds_broken": "2 In–O and 1 Zn–O", "bonds_made": "2 In–O and 1 Ga–O"}, "saddle": {"its_unstable_mode_moves_most": "Cl", "its_anions": [{"atom": "Cl", "its_metals_(and_how_many_O_each_has)": "Ga at 2.43 Å (5 O), In at 2.45 Å (4 O)", "Bader_charge_e": -0.69}], "atoms_within_3.5_Å_of_the_moving_Cl_xyz": "Cl 0.00 0.00 0.00; Ga 0.71 0.78 2.19; In -1.97 -0.40 -1.41; O 2.34 0.07 1.24; O -0.35 -0.88 -2.70; O -0.67 2.27 1.86; Zn 2.42 1.81 0.26; Ga 1.26 0.10 -2.82; O -0.86 0.04 3.00; O 2.14 1.49 -1.72; Zn 2.92 -1.26 -0.09; O -3.14 -0.38 0.36; In -1.36 2.96 -0.07; O -2.59 1.61 -1.44", "imaginary_wavenumber_cm⁻¹": 74}, "end": {"it_is": "a chloride ion", "its_anions": [{"atom": "Cl", "its_metals_(and_how_many_O_each_has)": "In at 2.52 Å (5 O), In at 2.52 Å (4 O), Ga at 2.65 Å (5 O), Zn at 2.81 Å (4 O)", "Bader_charge_e": -0.66}]}, "end_over_the_start_eV": {"r²SCAN": 0.74, "HSE06": 0.76, "DD-PBE0": 0.76, "HISS": 0.81, "HSE06, relaxed": 0.75}, "barrier_eV": {"r²SCAN": 1.03, "HSE06": 1.08, "DD-PBE0": 1.1, "HISS": 1.22, "HSE06, relaxed": 1.07}, "barrier's_range_across_methods": {"eV": 0.19, "percent_of_their_mean": 17}, "zero-point_change_eV": -0.02, "rates": {"100 °C": {"prefactor_THz": 11.0, "log10_of_the_rate_per_second": {"r²SCAN": -0.8, "HSE06": -1.6, "DD-PBE0": -1.8, "HISS": -3.4, "HSE06, relaxed": -1.4}, "range_in_decades": 2.6}, "250 °C": {"prefactor_THz": 11.0, "log10_of_the_rate_per_second": {"r²SCAN": 3.1, "HSE06": 2.6, "DD-PBE0": 2.4, "HISS": 1.3, "HSE06, relaxed": 2.7}, "range_in_decades": 1.8}, "400 °C": {"prefactor_THz": 10.0, "log10_of_the_rate_per_second": {"r²SCAN": 5.3, "HSE06": 4.9, "DD-PBE0": 4.8, "HISS": 3.9, "HSE06, relaxed": 5.0}, "range_in_decades": 1.4}}}, {"hop": "Cl moves to another place", "its_move_Å": 2.82, "its_metals": {"kept": "InZn", "lost": "InGaZn", "gained": "InGa2"}, "saddles_on_the_way": 5, "film's_change": {"furthest_move": "O by 3.45 Å", "move_over_0.5_Å": "3 O, 1 Cl and 1 Zn", "bonds_broken": "3 In–O, 2 Ga–O and 2 Zn–O", "bonds_made": "4 In–O, 1 Ga–O and 1 Zn–O"}, "saddle": {"its_unstable_mode_moves_most": "Cl", "its_anions": [{"atom": "Cl", "its_metals_(and_how_many_O_each_has)": "Zn at 2.38 Å (4 O), In at 2.40 Å (4 O), Ga at 2.57 Å (4 O)", "Bader_charge_e": -0.68}], "atoms_within_3.5_Å_of_the_moving_Cl_xyz": "Cl 0.00 0.00 0.00; Zn -0.35 -0.89 2.18; In 0.41 0.36 -2.34; Ga -1.72 -1.84 -0.51; O 1.24 0.69 2.26; O -1.01 -1.33 -2.17; Ga 2.24 1.36 0.80; O 1.91 1.73 -1.12; O -1.57 0.64 2.27; O -1.07 -2.42 1.11; Ga -0.39 2.12 1.91; O -3.07 -0.67 -0.07; O -0.88 2.01 -2.28; O 1.03 2.97 1.09; O -1.48 3.01 0.53; In -2.70 1.98 -0.79", "imaginary_wavenumber_cm⁻¹": 87}, "end": {"it_is": "a chloride ion", "its_anions": [{"atom": "Cl", "its_metals_(and_how_many_O_each_has)": "In at 2.48 Å (4 O), Zn at 2.56 Å (4 O), Ga at 2.59 Å (4 O), In at 2.66 Å (5 O), Ga at 2.67 Å (4 O)", "Bader_charge_e": -0.68}]}, "end_over_the_start_eV": {"r²SCAN": 0.91, "HSE06": 0.83, "DD-PBE0": 0.83, "HISS": 0.74, "HSE06, relaxed": 0.82}, "barrier_eV": {"r²SCAN": 1.26, "HSE06": 1.26, "DD-PBE0": 1.27, "HISS": 1.31, "HSE06, relaxed": 1.25}, "barrier's_range_across_methods": {"eV": 0.06, "percent_of_their_mean": 5}, "zero-point_change_eV": 0.0, "rates": {"100 °C": {"prefactor_THz": 11.0, "log10_of_the_rate_per_second": {"r²SCAN": -3.9, "HSE06": -4.0, "DD-PBE0": -4.1, "HISS": -4.6, "HSE06, relaxed": -3.8}, "range_in_decades": 0.8}, "250 °C": {"prefactor_THz": 12.0, "log10_of_the_rate_per_second": {"r²SCAN": 1.0, "HSE06": 0.9, "DD-PBE0": 0.9, "HISS": 0.5, "HSE06, relaxed": 1.1}, "range_in_decades": 0.6}, "400 °C": {"prefactor_THz": 12.0, "log10_of_the_rate_per_second": {"r²SCAN": 3.7, "HSE06": 3.6, "DD-PBE0": 3.6, "HISS": 3.3, "HSE06, relaxed": 3.7}, "range_in_decades": 0.4}}}], "barriers_of_the_other_hops_that_were_found,_in_r²SCAN_at_the_lower_cutoff_eV": [1.44, 1.58, 1.62, 3.21], "notes": ["r²SCAN's search also met a minimum 0.47 eV under the start, with the defect 4.9 Å away and 11 of the atoms moved by over 0.5 Å."]}], "note_on_the_runs": "A run of rough relaxations has up to four, with the time of all and the steps of the longest.", "run_times": ["rough r²SCAN relaxations of a search, in our DFT code, 12 runs (162 atoms): 126 to 1,506 s each on 4 vCPUs (AMD EPYC, AMD EPYC 9755, Intel Xeon).", "rough r²SCAN bands, with their saddles and descents, in our DFT code, 47 runs (162 atoms): 248 to 4,059 s each on 4 vCPUs (AMD EPYC, AMD EPYC 9755, Intel Xeon).", "r²SCAN saddle search and single point, in our DFT code, 2 runs (162 atoms): 416 to 418 s each on 8 vCPUs (Intel Xeon).", "single points in HSE06, DD-PBE0, HISS, with the search for lower states, in our DFT code, 4 runs (162 atoms): 39 to 51 s each on one H100.", "HSE06 saddle search and single point, in our DFT code, 2 runs (162 atoms): 29 to 33 s each on one H100.", "r²SCAN relaxation and single point, in our DFT code, 2 runs (162 atoms): 358 to 367 s each on 8 vCPUs (Intel Xeon).", "HSE06 relaxation and single point, in our DFT code, 2 runs (162 atoms): 30 to 31 s each on one H100.", "the whole cell's rough r²SCAN force constants, by finite differences, in our DFT code, 3 runs (162 atoms): 178 to 208 s each on one H100."]}